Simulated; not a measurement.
{"material": "amorphous Al₅₁Si₄₉ oxynitride with 39% N", "family": "silicate, aluminate and oxynitride glasses", "design": {"Al": 51, "Mg": 0, "Sr": 0, "La": 0, "Y": 0, "Sc": 0, "Ta": 0, "Ti": 0, "nitrogen": 39}, "nominal_atomic_percent": {"Al": 20.73, "Si": 19.92, "O": 36.21, "N": 23.15}, "method": "One small cell of this glass, which a learned potential quenched from the melt. r²SCAN in the DFT code relaxed the atoms without spin, in a cell whose volume the potential had set, and HSE06 was run on the result. A gap lies between a cell's highest filled and lowest empty levels at Γ, so tail and defect states count. The formation energy is from the elements' crystals and O₂ and N₂ molecules, with no correction. The quench is many orders of magnitude faster than any real melt's, and the glass has no hydrogen or pores, so a deposited film may be denser or lighter. This composition may crystallise, unmix or lose nitrogen when it is really melted.", "check_against_measurements": "None of these values has been checked against measurements.", "atoms_in_the_cell": {"Al": 16, "N": 18, "O": 29, "Si": 16}, "shows_crystalline_order": false, "formation_energy_ev_per_atom": -2.209, "r2scan_gap_ev": 3.487, "hse06_gap_ev": 4.393, "relaxation": {"converged": true, "steps": 5, "energy_change_ev": -0.142, "largest_force_left_ev_per_angstrom": 0.045}, "structure_from_the_learned_potential": {"cubic_cell_side_angstrom": 9.798, "positions_angstrom": {"Al": [[5.754, 0.215, 2.305], [5.498, 3.019, 5.802], [0.125, 0.628, 0.964], [2.313, 0.609, 8.783], [1.154, 5.557, 6.432], [3.593, 7.273, 9.246], [6.986, 5.726, 5.759], [1.791, 4.96, 9.524], [9.097, 7.216, 1.196], [2.89, 9.327, 4.078], [8.77, 6.022, 8.246], [0.337, 4.474, 2.453], [2.515, 2.713, 1.051], [9.467, 8.125, 6.153], [2.916, 4.201, 4.031], [4.372, 5.24, 1.23]], "N": [[1.227, 0.384, 3.929], [3.074, 5.274, 2.574], [3.471, 3.963, 9.675], [5.802, 4.528, 2.165], [6.055, 2.375, 8.886], [3.563, 6.579, 7.565], [1.801, 1.127, 0.627], [1.263, 7.433, 6.344], [2.154, 8.034, 3.044], [7.928, 7.004, 6.804], [3.578, 9.016, 5.772], [4.574, 3.812, 7.124], [8.613, 9.551, 6.841], [6.454, 8.653, 5.378], [0.408, 6.249, 2.31], [8.365, 4.119, 2.887], [2.593, 4.863, 5.635], [8.588, 2.509, 7.57]], "O": [[9.403, 4.777, 5.913], [7.595, 4.741, 8.512], [1.357, 3.206, 3.485], [3.942, 2.41, 2.044], [9.218, 1.642, 2.467], [9.064, 8.232, 4.307], [9.218, 2.249, 5.003], [4.587, 0.109, 3.666], [2.873, 8.745, 8.451], [4.583, 3.308, 4.27], [0.711, 5.212, 8.168], [3.954, 1.383, 8.516], [7.567, 6.518, 1.562], [1.108, 0.973, 7.586], [1.082, 3.872, 0.945], [6.974, 8.906, 2.772], [9.607, 8.874, 1.833], [7.113, 3.849, 5.67], [8.902, 0.584, 9.386], [6.103, 9.326, 8.022], [9.203, 7.259, 9.319], [5.548, 1.306, 5.859], [8.116, 2.853, 0.536], [4.796, 6.744, 0.512], [2.219, 6.594, 0.441], [7.229, 6.371, 4.026], [5.271, 5.791, 5.65], [6.508, 1.972, 2.638], [5.353, 0.163, 0.65]], "Si": [[7.592, 3.156, 8.819], [9.296, 0.922, 7.842], [2.058, 6.574, 2.206], [4.479, 3.078, 8.583], [7.228, 5.367, 2.584], [8.67, 3.332, 6.079], [0.592, 8.698, 3.278], [5.193, 3.09, 2.755], [7.969, 2.709, 2.109], [5.519, 0.739, 8.974], [2.787, 7.971, 6.877], [7.363, 8.072, 4.049], [3.987, 5.304, 6.518], [0.447, 1.843, 3.848], [7.198, 8.652, 6.966], [5.082, 9.674, 5.32]]}}, "structure_relaxed_by_dft": {"cubic_cell_side_angstrom": 9.798, "positions_angstrom": {"Al": [[5.741, 0.191, 2.283], [5.486, 3.021, 5.803], [0.145, 0.625, 0.954], [2.318, 0.61, 8.775], [1.146, 5.554, 6.438], [3.582, 7.276, 9.269], [6.961, 5.749, 5.755], [1.795, 4.96, 9.497], [9.102, 7.206, 1.194], [2.882, 9.296, 4.091], [8.759, 6.038, 8.285], [0.339, 4.467, 2.445], [2.535, 2.702, 1.034], [9.475, 8.125, 6.185], [2.919, 4.229, 4.052], [4.381, 5.274, 1.238]], "N": [[1.212, 0.373, 3.955], [3.08, 5.26, 2.577], [3.483, 3.967, 9.684], [5.823, 4.51, 2.134], [6.061, 2.393, 8.898], [3.553, 6.568, 7.59], [1.826, 1.103, 0.629], [1.269, 7.432, 6.334], [2.158, 8.016, 3.05], [7.918, 7.005, 6.817], [3.581, 9.001, 5.78], [4.583, 3.827, 7.127], [8.617, 9.545, 6.877], [6.453, 8.65, 5.374], [0.391, 6.249, 2.348], [8.364, 4.118, 2.88], [2.596, 4.879, 5.648], [8.598, 2.522, 7.573]], "O": [[9.416, 4.762, 5.884], [7.58, 4.761, 8.554], [1.345, 3.202, 3.512], [3.974, 2.374, 2.025], [9.228, 1.651, 2.451], [9.06, 8.242, 4.317], [9.193, 2.221, 5.013], [4.588, 0.068, 3.653], [2.85, 8.74, 8.454], [4.585, 3.305, 4.257], [0.686, 5.211, 8.163], [3.963, 1.393, 8.514], [7.561, 6.492, 1.51], [1.107, 0.975, 7.59], [1.101, 3.871, 0.947], [6.981, 8.893, 2.752], [9.618, 8.874, 1.833], [7.106, 3.865, 5.679], [8.91, 0.588, 9.39], [6.077, 9.348, 7.988], [9.228, 7.291, 9.32], [5.54, 1.309, 5.827], [8.136, 2.878, 0.532], [4.791, 6.797, 0.555], [2.21, 6.571, 0.458], [7.22, 6.381, 4.008], [5.252, 5.808, 5.636], [6.501, 1.955, 2.609], [5.371, 0.14, 0.625]], "Si": [[7.598, 3.175, 8.819], [9.302, 0.936, 7.849], [2.051, 6.55, 2.206], [4.483, 3.091, 8.584], [7.23, 5.371, 2.563], [8.665, 3.34, 6.072], [0.6, 8.687, 3.277], [5.195, 3.09, 2.739], [7.964, 2.71, 2.096], [5.519, 0.757, 8.961], [2.781, 7.958, 6.894], [7.368, 8.081, 4.051], [3.987, 5.319, 6.531], [0.438, 1.837, 3.857], [7.193, 8.657, 6.964], [5.075, 9.664, 5.31]]}}, "run_times": ["a learned potential's quench at 7 K/ps in LAMMPS, 4 melts to a run, 4 runs (401 atoms): 5,328 to 5,451 s each on 4 vCPUs (AMD EPYC).", "a learned potential's quench of 6 small cells in LAMMPS (81 atoms): 319 s on 4 vCPUs (AMD EPYC).", "r²SCAN relaxation, 6 runs (79 to 81 atoms): 11 to 46 s each on 16 vCPUs (AMD EPYC, Intel Xeon).", "r²SCAN single point, 6 runs (79 to 81 atoms): 6 to 19 s each on 16 vCPUs (AMD EPYC, Intel Xeon).", "HSE06 single point, 6 runs (79 to 81 atoms): 14 to 36 s each on 16 vCPUs (AMD EPYC, Intel Xeon)."]}